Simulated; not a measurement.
{"property": "energy of slip along a plane", "host": "MoSi2", "host_structure": "C11b", "slip": "slip by 1/2[1 -1 1] on (1 1 0)", "series": ["The slip by 1/2[1 -1 1] on (1 1 0) in C11b crystals", "Slip in C11b MoSi2"], "definition": "It's the generalised stacking-fault energy: the excess over the perfect crystal, for each unit of area, as the crystal above a plane slips on that below. Its highest value is the unstable fault energy, and isn't a dislocation's Peierls barrier. On the straight path the atoms and the cell relax only along the normal. Its second half mirrors its first. On the free path they also relax sideways, at right angles to the vector. No atom relaxes along the vector, and the plane keeps its smallest cell, so a lower route may exist. Where the plane has unlike gaps between its layers of atoms, the curve is for one of them, which the structure shows.", "method": "r²SCAN, with plane waves and PAW, in a leaning periodic cell of 30 atoms with no vacuum, and one slip plane in its 23 Å. The learned potential PET-MAD mapped 187 shifts, up to 1.6 Å to either side of the straight path. Its lowest route gave the free path's starts. The plane waves faded out smoothly about a cutoff of 450 eV, with Gaussian smearing of 0.2 eV, and energies are taken to zero width. It was relaxed on 7×7×1 k-points, and its energy is on 13×13×2. The DFT code's search for lower electronic states ran on each final structure, and included magnetic ones. PBEsol, RPBE and LDA repeated the highest points as single points on r²SCAN's structures, at 300, 300 and 300 eV. The structures were scaled by 0.998 for PBEsol, 1.010 for RPBE and 0.993 for LDA, which brings the pure host to that functional's own volume. There is no spin–orbit coupling, and no vibration or temperature. Neighbours are listed out to 3.14 Å, or to 1.22 times the nearest one's distance if that is more.", "known_errors": "The energy of slip hasn't been checked against measurements. Cells half as long again moved six curves' tops by 0.3% on average. A search on a wider grid, with about four times the points, found no lower unbroken path for any of 20 curves drawn at random.", "geometry_r2SCAN": {"vector_in_the_printed_cells_ang": [-2.248, -3.918, 0.0], "its_length_ang": 4.518, "gap_between_the_atomic_planes_ang": 2.264}, "straight_path": {"highest_energy_mJ_per_m2": {"r2SCAN": 2538, "PBEsol": 2384, "RPBE": 2209, "LDA": 2416}, "agreement": "The methods agree on the sign. They span 329, or 14% of their mean size.", "its_share_of_the_vector": 0.27, "steepest_slope_r2SCAN_GPa": 32.45, "curve_r2SCAN": {"share_of_the_vector": [0.062, 0.125, 0.188, 0.25, 0.27, 0.312, 0.375, 0.438, 0.5], "energy_mJ_per_m2": [299, 1042, 1905, 2508, 2538, 2307, 1495, 679, 351], "restoring_stress_GPa": [20.11, 30.34, 28.09, 8.43, -2.13, -20.06, -32.26, -22.08, 0.0], "expansion_along_the_normal_ang": [0.02, 0.09, 0.16, 0.22, 0.21, 0.17, 0.06, -0.03, -0.07], "shortest_distance_across_the_plane_ang": ["Si–Mo 2.53", "Mo–Si 2.52", "Si–Mo 2.56", "Si–Mo 2.61", "Si–Mo 2.61", "Mo–Si 2.58", "Mo–Si 2.50", "Mo–Si 2.50", "Si–Si 2.56"]}, "at_the_highest_point_r2SCAN": {"on_the_coarser_mesh_mJ_per_m2": 2514, "nearest_inequivalent_atoms": [{"element": "Si", "height_ang": -1.26, "neighbours_ang": "1 Si at 2.576, 4 Mo at 2.606, 1 Si at 2.613, 1 Mo at 2.622, 2 Si at 2.628", "bader_charge_e": -0.14}, {"element": "Si", "height_ang": 1.22, "neighbours_ang": "1 Si at 2.576, 4 Mo at 2.606, 1 Si at 2.613, 1 Mo at 2.622, 2 Si at 2.628", "bader_charge_e": -0.15}, {"element": "Mo", "height_ang": 1.26, "neighbours_ang": "2 Si at 2.556, 5 Si at 2.606, 2 Si at 2.622", "bader_charge_e": 0.19}, {"element": "Si", "height_ang": 1.26, "neighbours_ang": "1 Si at 2.576, 1 Mo at 2.577, 1 Si at 2.586, 2 Mo at 2.605, 1 Mo at 2.621, 2 Si at 2.628, 1 Si at 2.636", "bader_charge_e": -0.06}, {"element": "Si", "height_ang": 3.47, "neighbours_ang": "1 Mo at 2.556, 1 Si at 2.576, 1 Si at 2.586, 2 Mo at 2.605, 2 Mo at 2.619, 2 Si at 2.628, 1 Si at 2.636", "bader_charge_e": -0.07}, {"element": "Si", "height_ang": 3.47, "neighbours_ang": "1 Mo at 2.557, 1 Si at 2.576, 2 Mo at 2.605, 1 Si at 2.613, 1 Mo at 2.616, 1 Mo at 2.621, 2 Si at 2.628, 1 Si at 2.637", "bader_charge_e": -0.08}], "cell_ang": [[4.517, 0.0, 0.0], [2.248, 3.918, 0.0], [-0.607, -1.058, 22.848]], "atoms_ang": ["Mo 3.383 1.959 1.048", "Si 1.114 0.645 1.049", "Si 5.651 3.273 1.049", "Mo 0.000 0.000 3.311", "Si 4.497 2.605 3.312", "Si 2.268 1.314 3.314", "Mo 3.383 1.959 5.573", "Si 1.114 0.645 5.577", "Si 5.651 3.273 5.575", "Mo 0.000 0.000 7.834", "Si 4.497 2.605 7.850", "Si 2.268 1.314 7.851", "Mo 3.383 1.959 10.059", "Si 1.114 0.645 10.066", "Si 5.651 3.273 10.097", "Mo 1.641 2.860 12.622", "Si 3.890 1.547 12.584", "Si 1.661 0.256 12.615", "Mo 2.776 0.901 14.848", "Si 0.507 -0.413 14.830", "Si 5.044 2.215 14.831", "Mo 1.641 2.860 17.108", "Si 3.890 1.547 17.106", "Si 1.661 0.256 17.104", "Mo 2.776 0.901 19.370", "Si 0.507 -0.413 19.367", "Si 5.044 2.215 19.369", "Mo 1.641 2.860 21.633", "Si 3.890 1.547 21.633", "Si 1.661 0.256 21.633"]}}, "free_path": {"highest_energy_mJ_per_m2": {"r2SCAN": 2238, "PBEsol": 2074, "RPBE": 1947, "LDA": 2118}, "agreement": "The methods agree on the sign. They span 291, or 14% of their mean size.", "its_share_of_the_vector": 0.72, "curve_r2SCAN": {"share_of_the_vector": [0.062, 0.125, 0.188, 0.25, 0.312, 0.375, 0.438, 0.5, 0.562, 0.625, 0.688, 0.72, 0.75, 0.812, 0.875, 0.938], "energy_mJ_per_m2": [292, 1020, 1829, 2195, 2175, 1458, 654, 336, 654, 1458, 2175, 2238, 2195, 1829, 1020, 292], "restoring_stress_GPa": [19.69, 29.65, 22.62, 5.39, -11.98, -31.57, -21.58, -0.01, 21.59, 31.55, 12.0, -0.08, -5.39, -22.61, -29.65, -19.69], "expansion_along_the_normal_ang": [0.02, 0.08, 0.12, 0.12, 0.11, 0.04, -0.04, -0.08, -0.04, 0.04, 0.11, 0.12, 0.12, 0.12, 0.08, 0.02], "move_to_the_side_ang": [0.04, 0.09, 0.28, 0.53, 0.41, 0.09, 0.03, 0.0, -0.03, -0.09, -0.41, -0.54, -0.53, -0.28, -0.09, -0.04], "shortest_distance_across_the_plane_ang": ["Mo–Si 2.54", "Mo–Si 2.54", "Si–Mo 2.60", "Si–Mo 2.68", "Si–Si 2.64", "Mo–Si 2.51", "Si–Si 2.50", "Si–Si 2.55", "Si–Si 2.50", "Si–Mo 2.51", "Si–Si 2.64", "Mo–Si 2.69", "Mo–Si 2.68", "Mo–Si 2.60", "Mo–Si 2.54", "Si–Mo 2.54"]}, "at_the_highest_point_r2SCAN": {"on_the_coarser_mesh_mJ_per_m2": 2224, "nearest_inequivalent_atoms": [{"element": "Mo", "height_ang": -1.28, "neighbours_ang": "1 Si at 2.538, 1 Si at 2.544, 1 Si at 2.596, 1 Si at 2.603, 1 Si at 2.610, 1 Si at 2.615, 1 Si at 2.620, 1 Si at 2.626, 1 Si at 2.686, 1 Mo at 2.897", "bader_charge_e": 0.17}, {"element": "Si", "height_ang": -1.17, "neighbours_ang": "1 Si at 2.576, 1 Mo at 2.603, 1 Mo at 2.615, 1 Mo at 2.620, 2 Si at 2.629, 1 Mo at 2.654, 1 Si at 2.657, 1 Mo at 2.687, 1 Si at 2.749, 1 Si at 3.107", "bader_charge_e": -0.13}, {"element": "Si", "height_ang": 1.12, "neighbours_ang": "1 Si at 2.576, 1 Mo at 2.604, 1 Mo at 2.614, 1 Mo at 2.621, 2 Si at 2.629, 1 Mo at 2.655, 1 Si at 2.658, 1 Mo at 2.686, 1 Si at 2.748, 1 Si at 3.107", "bader_charge_e": -0.13}, {"element": "Si", "height_ang": 1.19, "neighbours_ang": "1 Si at 2.576, 1 Mo at 2.591, 1 Mo at 2.596, 1 Si at 2.606, 1 Mo at 2.609, 1 Mo at 2.626, 2 Si at 2.629, 1 Si at 2.722, 1 Si at 2.749", "bader_charge_e": -0.06}, {"element": "Mo", "height_ang": 1.24, "neighbours_ang": "1 Si at 2.538, 1 Si at 2.544, 1 Si at 2.596, 1 Si at 2.604, 1 Si at 2.609, 1 Si at 2.614, 1 Si at 2.621, 1 Si at 2.626, 1 Si at 2.687, 1 Mo at 2.897", "bader_charge_e": 0.17}, {"element": "Si", "height_ang": 3.42, "neighbours_ang": "1 Mo at 2.538, 1 Si at 2.581, 1 Mo at 2.599, 2 Mo at 2.615, 1 Si at 2.617, 1 Mo at 2.621, 2 Si at 2.633, 1 Si at 2.658", "bader_charge_e": -0.08}], "cell_ang": [[4.517, 0.0, 0.0], [2.248, 3.918, 0.0], [0.162, 1.365, 22.757]], "atoms_ang": ["Mo 3.413 1.942 1.122", "Si 1.144 0.628 1.124", "Si 5.681 3.256 1.125", "Mo 2.278 3.901 3.384", "Si 4.528 2.587 3.390", "Si 2.298 1.297 3.388", "Mo 3.414 1.941 5.644", "Si 1.144 0.628 5.652", "Si 5.681 3.256 5.654", "Mo 2.282 3.899 7.906", "Si 4.532 2.585 7.918", "Si 2.294 1.299 7.925", "Mo 3.412 1.942 10.110", "Si 1.150 0.625 10.226", "Si 5.688 3.252 10.156", "Mo 4.710 1.348 12.631", "Si 4.682 3.957 12.585", "Si 2.455 2.665 12.514", "Mo 3.570 3.310 14.835", "Si 1.311 1.991 14.817", "Si 5.838 4.624 14.823", "Mo 4.708 1.349 17.098", "Si 4.689 3.953 17.087", "Si 2.460 2.662 17.089", "Mo 3.574 3.308 19.358", "Si 1.306 1.994 19.353", "Si 5.842 4.622 19.351", "Mo 4.709 1.348 21.619", "Si 4.689 3.953 21.617", "Si 2.460 2.662 21.617"]}}, "perfect_crystal_r2SCAN": {"space_group": "I4/mmm (139)", "unstrained_cell_to_which_the_indices_refer": {"a_ang": 3.202, "b_ang": 3.202, "c_ang": 7.818, "alpha": 90.0, "beta": 90.0, "gamma": 90.0}, "bulk_modulus_at_fixed_shape_and_sites_GPa": 222, "atoms": [{"element": "Mo", "neighbours_ang": "8 Si at 2.605, 2 Si at 2.621", "bader_charge_e": 0.16}, {"element": "Si", "neighbours_ang": "1 Si at 2.576, 4 Mo at 2.605, 1 Mo at 2.621, 4 Si at 2.628", "bader_charge_e": -0.08}]}, "run_times": ["r²SCAN relaxation of the perfect crystal, in the DFT code (3 atoms): 56 s on 8 vCPUs (AMD EPYC).", "a search of paths of slip on the learned potential PET-MAD (18 atoms): 36 s on 16 vCPUs (Intel Xeon).", "r²SCAN single points of the perfect crystal, in the DFT code (30 atoms): 90 s on 8 vCPUs (AMD EPYC).", "r²SCAN relaxations and single points along a slip, in the DFT code, 26 runs (30 atoms): 134 to 244 s each on 16 vCPUs (AMD EPYC).", "PBEsol search for the perfect crystal's volume, in the DFT code (3 atoms): 12 s on 8 vCPUs (AMD EPYC).", "PBEsol single points on r²SCAN's structures, in the DFT code (30 atoms): 123 s on 16 vCPUs (AMD EPYC).", "RPBE search for the perfect crystal's volume, in the DFT code (3 atoms): 15 s on 8 vCPUs (AMD EPYC).", "RPBE single points on r²SCAN's structures, in the DFT code (30 atoms): 130 s on 16 vCPUs (AMD EPYC).", "LDA search for the perfect crystal's volume, in the DFT code (3 atoms): 12 s on 8 vCPUs (AMD EPYC).", "LDA single points on r²SCAN's structures, in the DFT code (30 atoms): 105 s on 16 vCPUs (AMD EPYC)."]}